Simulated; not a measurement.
{"series": "Defects between the sites in 4H-SiC, at the charge -1", "what_changes": "the guest", "about": "These values are gathered from the members' own records, and the series may have further members that aren't given here. A pair of members is compared in the methods that have both. The methods disagree on it if two put it in opposite orders, each by more than any stated margin, and it's otherwise too close to tell if one is within that margin. Signs are counted likewise. A percentage is null where the mean size is within the margin. Agreement between methods doesn't show that they're right.", "quantities": [{"quantity": "the relaxation volume with the Fermi level tied to the valence band's edge, in Å³", "methods_and_checks": ["Plane-wave PAW DFT, from supercells' stresses, with each method on its own lattice. Against measurements, and as a share of their mean size, HSE06 missed the volumes of 12 dopants in Si, Ge, GaAs and diamond by 20% on average, the pressure shifts of 16 levels in Si, Ge, GaAs and InP by 19%, and the traceless dipoles of 6 defects in Si and diamond by 26%, with every clear sign right. Most of those levels' shifts are largely the band's own. No other host was checked, and so no oxide or nitride."], "members": [{"member": "an interstitial Au", "note": "At the charge -1 the added Au has taken a site of Si, and the atom between the sites is the Si that it ousted."}, {"member": "an interstitial Co", "HSE06": 7.7, "DD-r²SCAN": 7.8, "r²SCAN": 8.1}, {"member": "an interstitial F", "HSE06": 8.8, "DD-r²SCAN": 8.9, "r²SCAN": 9.0}, {"member": "an interstitial H", "HSE06": 2.6, "DD-r²SCAN": 2.6, "r²SCAN": 2.6}, {"member": "an interstitial Ir", "HSE06": 19.9, "DD-r²SCAN": 20.2, "r²SCAN": 20.6}, {"member": "an interstitial N", "HSE06": 10.5, "DD-r²SCAN": 10.7, "r²SCAN": 10.8}, {"member": "an interstitial Rh", "HSE06": 16.7, "DD-r²SCAN": 17.0, "r²SCAN": 17.4}, {"member": "an interstitial Ru", "HSE06": 17.9, "DD-r²SCAN": 18.3, "r²SCAN": 18.8}]}]}